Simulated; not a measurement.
{"series": "Pairs of Al on a site of Si with a defect on a site of N in β-Si3N4, at the charge +2", "what_changes": "the partner", "about": "These values are gathered from the members' own records, and the series may have further members that aren't given here. A pair of members is compared in the methods that have both. The methods disagree on it if two put it in opposite orders, each by more than any stated margin, and it's otherwise too close to tell if one is within that margin. Signs are counted likewise. A percentage is null where the mean size is within the margin. Agreement between methods doesn't show that they're right.", "quantities": [{"quantity": "the relaxation volume with the Fermi level tied to the conduction band's edge, in Å³", "methods_and_checks": ["Plane-wave PAW DFT, from supercells' stresses, with each method on its own lattice. Against measurements, and as a share of their mean size, HSE06 missed the volumes of 12 dopants in Si, Ge, GaAs and diamond by 20% on average, the pressure shifts of 16 levels in Si, Ge, GaAs and InP by 19%, and the traceless dipoles of 6 defects in Si and diamond by 26%, with every clear sign right. Most of those levels' shifts are largely the band's own. No other host was checked, and so no oxide or nitride."], "members": [{"member": "Si on a site of N", "HSE06": 13.9, "DD-r²SCAN": 13.9, "r²SCAN": 14.4}, {"member": "a vacancy of N", "HSE06": 14.1, "DD-r²SCAN": 13.9, "r²SCAN": 14.2}], "agreement": {"margin": 0.7, "all methods": {"on_each_member's_sign": {"agree": 2, "disagree": 0}, "on_each_pair's_order": {"agree": 0, "disagree": 0, "too_close_to_tell": 1}}, "DD-r²SCAN against HSE06": {"on_each_member's_sign": {"agree": 2, "disagree": 0}, "on_each_pair's_order": {"agree": 0, "disagree": 0, "too_close_to_tell": 1}, "mean_difference": -0.1, "mean_absolute_difference_as_percent_of_the_mean_size": 0.7, "mean_absolute_difference_in_changes_between_members_as_percent_of_their_mean_size": null}, "r²SCAN against HSE06": {"on_each_member's_sign": {"agree": 2, "disagree": 0}, "on_each_pair's_order": {"agree": 0, "disagree": 0, "too_close_to_tell": 1}, "mean_difference": 0.3, "mean_absolute_difference_as_percent_of_the_mean_size": 2.1, "mean_absolute_difference_in_changes_between_members_as_percent_of_their_mean_size": null}}}]}